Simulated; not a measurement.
{"property": "segregation of a dopant, solute or vacancy to a planar fault", "host": "Rh", "host_structure": "fcc", "fault": "top of the slip by 1/6[1 1 -2] on (1 1 1)", "guest": "Si on a site of Rh", "series": ["Guests on sites of Rh at the top of the slip by 1/6[1 1 -2] on (1 1 1) in fcc Rh"], "definition": "A segregation energy is that of the cell with the guest at a site, less that with it at the reference, 9.9 Å from the fault's middle. A negative one means that the fault binds the guest. The crystal has slipped by 0.56 of the vector, where its energy is highest, so a negative one lowers the barrier to slip.", "method": "r²SCAN, with plane waves and PAW, in a fixed periodic cell of 120 sites, in which the faults lie 22 Å apart and the guest 9.3 Å from its images. The learned potential PET-MAD, which knows no charge, relaxed 15 starts, with the guest or its neighbours pushed off each site. r²SCAN relaxed every atom, from each ideal site, keeping each start's symmetry, with each atomic plane's centre held sideways. The plane waves faded out smoothly about a cutoff of 450 eV, with Gaussian smearing of 0.2 eV, and energies are taken to zero width. It was relaxed on 4×4×1 k-points, and its energy is on 7×7×2. The DFT code's search for lower electronic states ran on each final structure, on the coarser mesh, and included magnetic ones. PBEsol and RPBE repeated the main sites as single points on r²SCAN's structures, at 360 and 360 eV. The structures were scaled by 0.995 for PBEsol and 1.014 for RPBE, which brings the pure host to that functional's own volume. There is no spin–orbit coupling, and no vibration or temperature. Neighbours are listed out to 3.28 Å, or to 1.22 times the nearest one's distance if that is more.", "known_errors": "These segregation energies haven't been checked against measurements. Wider or longer cells, or denser k-meshes, moved the energies of ten substitutional solutes in nonmagnetic elemental metals by 0.005 eV (5%) on average, and at most by 0.02. Larger cells weren't tried in compounds. A search with three times the starts and no symmetry changed one of 13 cases drawn at random, none of them an interstitial, by over 0.01 eV. That was Ni in TiN, by 0.06, which can leave its site in several directions. A metal's expansion is an estimate, corrected by the finer mesh's stress and a guessed stiffness, and can differ by 0.05 Å from its relaxed structure's.", "segregation_energy_on_the_site_nearest_the_fault's_middle_eV": {"r2SCAN": -0.126, "PBEsol": -0.146, "RPBE": -0.135}, "agreement": "The methods agree on the sign. They span 0.02, or 15% of their mean size.", "sites": [{"height_ang": -1.14, "segregation_energy_eV": {"r2SCAN": -0.126, "PBEsol": -0.146, "RPBE": -0.135}, "r2SCAN": {"without_the_guest": {"neighbours_ang": "2 Rh at 2.649, 3 Rh at 2.680, 6 Rh at 2.688, 1 Rh at 3.193", "bader_charge_e": -0.01}, "neighbours_ang": "1 Rh at 2.572, 1 Rh at 2.577, 6 Rh at 2.617, 1 Rh at 2.659, 2 Rh at 2.720, 1 Rh at 3.241", "move_off_the_site_ang": 0.03, "bader_charge_e": 0.68, "segregation_on_the_coarser_mesh_eV": -0.135}}, {"height_ang": -3.32, "segregation_energy_eV": {"r2SCAN": -0.086, "PBEsol": -0.078, "RPBE": -0.074}, "r2SCAN": {"without_the_guest": {"neighbours_ang": "3 Rh at 2.680, 9 Rh at 2.687", "bader_charge_e": 0.01}, "neighbours_ang": "2 Rh at 2.619, 1 Rh at 2.630, 2 Rh at 2.647, 4 Rh at 2.661, 2 Rh at 2.675, 1 Rh at 2.686", "move_off_the_site_ang": 0.03, "bader_charge_e": 0.69, "segregation_on_the_coarser_mesh_eV": -0.104}}, {"height_ang": -5.52, "segregation_energy_eV": {"r2SCAN": 0.017}, "r2SCAN": {"without_the_guest": {"neighbours_ang": "12 Rh at 2.687", "bader_charge_e": 0.0}, "neighbours_ang": "2 Rh at 2.649, 5 Rh at 2.656, 5 Rh at 2.662", "move_off_the_site_ang": 0.01, "bader_charge_e": 0.66, "segregation_on_the_coarser_mesh_eV": 0.014}}, {"height_ang": -7.71, "segregation_energy_eV": {"r2SCAN": 0.018}, "r2SCAN": {"without_the_guest": {"neighbours_ang": "12 Rh at 2.688", "bader_charge_e": 0.0}, "neighbours_ang": "3 Rh at 2.653, 6 Rh at 2.658, 3 Rh at 2.663", "move_off_the_site_ang": 0.0, "bader_charge_e": 0.66, "segregation_on_the_coarser_mesh_eV": 0.019}}, {"height_ang": -9.91, "role": "the reference", "stands_at_eV": 0.0, "r2SCAN": {"without_the_guest": {"neighbours_ang": "12 Rh at 2.688", "bader_charge_e": 0.0}, "neighbours_ang": "5 Rh at 2.655, 5 Rh at 2.659, 2 Rh at 2.663", "move_off_the_site_ang": 0.0, "bader_charge_e": 0.66}}], "change_in_the_fault's_energy_for_each_percent_of_those_sites_mJ_per_m2": {"about": "It's an estimate for dilute guests spread at random, with no segregation. One part sums the energies on the 6 atomic planes of Rh nearest the fault, and is uncertain by about 2.8, from the reference alone. The other is from the fault's own stress, as each per cent changes the lattice by −0.043%, taken as alike along all axes.", "r2SCAN": -9.8, "its_parts": {"from_the_sites": -9.9, "from_the_lattice": 0.1}}, "relaxation_volume_at_the_reference_from_the_cell's_pressure_r2SCAN_ang3": -1.8, "clean_fault_r2SCAN": {"energy_mJ_per_m2": 496, "expansion_along_the_normal_ang": 0.06, "volume_for_each_site_ang3": 13.77}, "perfect_crystal_r2SCAN": {"space_group": "Fm-3m (225)", "unstrained_cell_to_which_the_indices_refer": {"a_ang": 3.801, "b_ang": 3.801, "c_ang": 3.801, "alpha": 90.0, "beta": 90.0, "gamma": 90.0}, "bulk_modulus_at_fixed_shape_and_sites_GPa": 281}, "structures_r2SCAN": {"about": "The atoms are those nearest the guest, in Å from it, with z along the fault's normal.", "cell_ang": [[8.063, -4.655, 0.0], [0.0, 9.311, 0.0], [-0.591, 1.21, 22.007]], "at_a_height_of_-1.14_ang": ["Si 0.000 0.000 0.000", "Rh -0.584 1.188 2.205", "Rh 0.737 -1.099 2.212", "Rh 1.317 -0.774 -2.124", "Rh -1.296 -2.272 0.045", "Rh -2.615 0.015 0.043", "Rh 2.616 -0.011 0.059", "Rh 1.298 2.273 0.058", "Rh -0.014 1.530 -2.126", "Rh -1.344 -0.774 -2.160", "Rh 1.337 -2.366 -0.001", "Rh -1.381 2.344 -0.004", "Rh -1.958 -1.129 2.323", "Rh 2.103 1.215 2.339", "Rh 2.683 1.550 -2.133", "Rh -0.007 -3.114 -2.157", "Rh -2.702 1.553 -2.158", "Rh -0.603 -3.461 2.317", "Rh -3.299 1.211 2.316", "Rh 0.744 3.544 2.314", "Rh 3.440 -1.126 2.316", "Rh -0.595 -0.341 4.463", "Rh 1.336 0.772 -4.333", "Rh -1.351 0.773 -4.342", "Rh -0.007 -1.555 -4.342", "Rh 4.018 -0.778 -2.136", "Rh -2.693 -3.098 -2.137", "Rh 2.084 -3.442 2.305", "Rh -1.939 3.527 2.304", "Rh 2.688 -3.110 -2.154"], "at_the_reference": ["Si 0.000 0.000 0.000", "Rh -1.327 -2.296 0.001", "Rh 1.329 -2.297 0.002", "Rh -2.655 0.003 0.000", "Rh 1.328 2.301 0.000", "Rh 2.656 0.003 0.001", "Rh -1.328 2.302 -0.001", "Rh 1.329 -0.763 -2.172", "Rh -1.328 -0.765 -2.173", "Rh 0.000 -1.532 2.175", "Rh -1.327 0.770 2.174", "Rh 0.001 1.538 -2.173", "Rh 1.330 0.771 2.175", "Rh 0.001 -3.104 -2.193", "Rh -2.690 -1.551 2.195", "Rh 2.690 -1.551 2.195", "Rh -2.690 1.556 -2.193", "Rh 2.691 1.555 -2.192", "Rh 0.000 3.109 2.194", "Rh 0.000 -1.547 -4.386", "Rh 1.342 0.776 -4.385", "Rh -2.690 -3.098 -2.190", "Rh -1.342 0.777 -4.385", "Rh -1.341 -0.771 4.388", "Rh 0.001 -4.652 0.000", "Rh 2.691 -3.099 -2.189", "Rh 4.032 -0.777 -2.188", "Rh -4.031 -2.325 0.001", "Rh 1.341 -3.879 2.191", "Rh 1.343 -0.773 4.388"]}, "run_times": ["r²SCAN relaxation of the perfect crystal, in the DFT code (1 atoms): 13 s on 8 vCPUs (AMD EPYC).", "r²SCAN single points of the perfect crystal, in the DFT code (10 atoms): 175 s on 8 vCPUs (AMD EPYC).", "r²SCAN relaxations and single points along a slip, in the DFT code, 2 runs (10 atoms): 179 to 1,861 s each on 16 vCPUs (AMD EPYC).", "a search of a guest's sites and forms on the learned potential PET-MAD (120 atoms): 44 s on 16 vCPUs (AMD EPYC).", "r²SCAN runs of the wide cell without a guest, in the DFT code, 2 runs (120 atoms): 186 to 1,125 s each on 16 vCPUs (AMD EPYC).", "r²SCAN relaxation and single point of a guest at one site, in the DFT code, 5 runs (120 atoms): 1,397 to 5,358 s each on 16 vCPUs (AMD EPYC, Intel Xeon).", "PBEsol search for the perfect crystal's volume, in the DFT code (1 atoms): 7 s on 8 vCPUs (AMD EPYC).", "PBEsol single points on r²SCAN's structures, in the DFT code, 3 runs (120 atoms): 815 to 1,438 s each on 16 vCPUs (Intel Xeon, Intel Xeon Platinum 8488C).", "RPBE search for the perfect crystal's volume, in the DFT code (1 atoms): 8 s on 8 vCPUs (AMD EPYC).", "RPBE single points on r²SCAN's structures, in the DFT code, 3 runs (120 atoms): 1,414 to 1,601 s each on 16 vCPUs (AMD EPYC 9755)."]}